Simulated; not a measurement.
{"formula": "FrAgF5", "space_group": "Immm", "property": "effective masses", "method": {"name": "r²SCAN without spin–orbit coupling or phonons, as the bare bands' conductivity masses, averaged over each edge's carriers at 300 K", "program": "The DFT code and BoltzTraP2 26.3.1", "known_error": "We have no test on magnets, whose masses depend strongly on the functional."}, "notes": ["A carrier's mass is the harmonic mean over directions.", "The distance to the next band is the least at one k-point, among the states within 0.1 eV of the edge.", "Spin–orbit coupling on its heavy atoms can change the masses markedly.", "The moments are held in their order, which a real crystal may have lost at 300 K. Another order, even of nearly the same energy, can halve or double a heavy mass.", "The remaining notes are on the crystal's structure and ground state.", "Nearly all the compounds of Fr from which the hull is built are copies of like elements' compounds, so a missing competing phase is likelier than usual.", "r²SCAN can choose the wrong magnetic order, or give one to a crystal that really has none."], "caution": "Some of these results are doubtful; see the notes after them.", "structure": {"cell": {"a": 4.214, "b": 7.031, "c": 8.777}, "sites": [["Fr", "2a", 0, 0, 0], ["Ag", "2c", 0.5, 0.5, 0], ["F", "2d", 0.5, 0, 0.5], ["F", "8l", 0, 0.1947, 0.3485]], "relaxed_in": "r²SCAN", "starting_structure": "a guess, made by putting other elements into another crystal's structure, with its cell estimated from like compounds, by learned potentials and a fit to DFT's volumes"}, "values": {"electron_mass_mₑ": 0.15, "electron_masses_by_direction_mₑ": {"along a": 0.049, "along c": 11, "along b": 36}, "electron_density_of_states_mass_mₑ": 2.3, "effective_density_of_conduction_states_at_300_K_per_cm3": 8.8e+19, "distance_to_the_next_conduction_band_of_its_spin_eV": 1.17, "hole_mass_mₑ": 0.13, "hole_masses_by_direction_mₑ": {"along a": 0.043, "along c": 17, "along b": 35}, "hole_density_of_states_mass_mₑ": 2.3, "effective_density_of_valence_states_at_300_K_per_cm3": 8.6e+19, "distance_to_the_next_valence_band_of_its_spin_eV": 0.75}, "ground_state": {"method": "r²SCAN", "program": "dft", "energy_above_hull_meV_per_atom": 1, "magnetic_order": "antiferromagnetic"}, "notes_on_the_results": {"notes": ["The gap of these bands, 0.15 eV, is well under HSE06's, 1.36, so a light band's mass is probably too light.", "The magnetic cell is twice as large as the crystal's primitive cell. That folds the bands, so the next band can be the same one, brought from another wavevector.", "The interpolation failed our checks on a uniform k-mesh of 245 points, so these masses are from one of 1,600, with any finer points near the band edges.", "A check of the slopes at some points suggests that the interpolation makes the electrons about 9% too heavy.", "The remaining notes are on the crystal's structure and ground state.", "The crystal's relaxation began in space group C2/m with 7 atoms in the primitive cell, and ended within 0.03 Å of the higher symmetry of space group Immm.", "In r²SCAN, a gap as narrow as this crystal's is often half the real one, or less."]}, "run_times": {"this_property": ["r²SCAN single point with band energies, 24 runs (14 atoms, 360 k-points, spin-polarised): from 49 s (bands at 268 k-points) to 3.1 min (bands at 555 k-points) on 16 vCPUs, summing to 45 min.", "BoltzTraP2, band interpolation and Boltzmann transport (14 atoms, 4 bands, 639 irreducible k-points): 8 s on 4 vCPUs (AMD EPYC).", "BoltzTraP2, band interpolation and Boltzmann transport, 2 runs (14 atoms, 4 bands): 29 s (1,813 irreducible k-points) and 3.5 min (5,188 irreducible k-points) on 32 vCPUs.", "Together these used 14 vCPU-hours."]}}